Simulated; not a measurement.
{"series": "Thermal ALD from MoH2Cp2 and NH3 and then H2", "what_changes": "the film or its face", "about": "These values are gathered from the members' own records, and the series may have further members that aren't given here. A pair of members is compared in the methods that have both. The methods disagree on it if two put it in opposite orders, each by more than any stated margin, and it's otherwise too close to tell if one is within that margin. Signs are counted likewise. A percentage is null where the mean size is within the margin. Agreement between methods doesn't show that they're right.", "quantities": [{"quantity": "the lowest temperature at which one dose of the precursor by itself leaves a C atom a nm² in broken ligands, in K", "methods_and_checks": ["Our own mean-field simulations of thermal ALD on one face of the film, every 25 °C from 50 to 650 °C, with rate constants from plane-wave DFT: rev-vdW-DF2's structures and vibrations, and each functional's single points. Doses are 10 Pa of the precursor for 2 s and 100 Pa of each co-reactant for 10 s. optB88-vdW is close kin to rev-vdW-DF2, and RPBE has no dispersion, which can give a molecule a false barrier to landing. The model has only the film's own surface and buries free carbon only where a quantity says so, so it can miss the decomposition that ends a real window. It assumes that by-products never return, so that an uphill cycle can run, that a dose of Si or B limits itself, and that just one layer of a compound film can react in a cycle, and mixes freely. It also assumes that H and a co-reactant's own species don't crowd the precursor's, though in DFT's layers they do. Many windows rest on that, so a note gives rev-vdW-DF2's value with shared crowding where it differs. Each cycle has its own list of steps, whose choice can change a carbon-bearing precursor's growth hundreds of times, and decide whether there is any. A full layer can jam, since a step's products need their whole size in it, which can give a false lack of growth. Growth can be very sensitive to those sizes: making one residue 7% smaller cut one cycle's a hundredfold, and giving fragments that differ only in H their own sizes, in place of one, moved some onsets by over 200 K, in several functionals alike. Growth counts as the film's where it's near its composition, the precursor doesn't go on depositing with its residues, and no one foreign solid stays favoured, with over one atom a nm² of its foreign elements on the face, through all the doses (in unlimited growth, the precursor's) of the last cycle, or of most of the last ones where they swing. One usually is after some dose, so a real film may be impure. Growth doesn't count as self-limited where a longer dose of the precursor, or of a co-reactant with Al or Zn, was found to raise the deposit steeply, to several layers. All four functionals put every checked deposition from a halide, a carbonyl or RuO4 too far uphill, by about half of its enthalpy's mean size, so a lack of growth, or etching, may be false even where they agree. This model missed our pass mark against published processes (70% of each outcome right, and temperatures within 50 K, better than guessing their median and 75% in order). So did an earlier version, whose cases guided its changes. It ran at its own doses, on flat faces, and is fitted to no case, but wasn't built blind to any. Growth counted, self-limited or not, at any temperature that the paper tried, unless one foreign solid stayed favoured. The figures are rev-vdW-DF2's. Its new cases are too few for a pass. Of 6 processes that grew the metal, it grew it in 3, but all of those are just old cases with one more dose. In 6 that grew an oxide or a nitride, it grew no metal, but nothing else either. For 7 precursors, its temperatures of decomposition were a mean 219 K from the published ones (42% of the absolute temperature; +162 K with its sign), or 120 K (23%; +40 K) if their carbon can become graphite, against 85 K for guessing their median. Many of the published ones are only upper bounds, and one is disputed. On the old cases, which are no test of the changes, it grew the metal in 19 of the 24 that did (RPBE in 4, and rev-vdW-DF2 in 2 if every adsorbate crowds every other), and wrongly in 3 of the 11 that didn't. It was off by 78 K (16%; +58 K) in 18 lowest reported temperatures of growth, against 47 K for guessing, and by 267 K (50%; +255 K) in 8 of decomposition, or 126 K (24%; +37 K) with graphite, against 86 K. Temperatures outside 50 to 650 °C count as those ends, and without graphite 9 of the 15 precursors didn't decompose below 650 °C. Most of the processes that grew the metal burn the ligands of Ru, Rh or Ir, and none confirms the model's growth from a chloride, or of a silicide or an aluminide. The model also missed our pass mark on published processes for Co, Cu, Ni, Pt, W and four nitrides, with no silicide or aluminide among them. They were listed beforehand, but the model was then changed after runs on closely related cycles, and a few weren't calculated. In rev-vdW-DF2 it grew the metal in 13 of 15 that did (7 if every adsorbate crowds every other, and 4 in RPBE), though two of those were only a Cu precursor's own decomposition. The count stayed at 13 until more of nitrogen's steps were added, which made it 14, but that came after these results had been seen, so the gain is no test. It grew the metal in just 2 of 12 more that had been set aside as poorer tests. It grew a conducting nitride in 2 of 10 that did, and only from 450 °C. Of 28 that gave an oxide, another nitride or nothing, it wrongly grew the conductor in 11 (4 with that crowding), and nothing in 14. With O₂ or O₃ as the only co-reactant, all 12 processes of Co, Cu, Ni and W really gave oxides, but it gave the metal in 7. It was off by a mean 122 K (23% of the absolute temperature; +89 K with its sign) in 11 lowest reported temperatures of growth, most of all on the nitrides, against 79 K for guessing their median. In 11 temperatures of decomposition, many only bounds and none on Cu or Ni, it was off by 264 K (51%; +264 K), or 135 K (26%; +84 K) with graphite, against 66 K. Those figures count as 650 °C the 2 that didn't grow below that, and the 7 that didn't decompose (1 with graphite)."], "members": [{"member": "Mo(110)", "note": "Perhaps lower in rev-vdW-DF2, r²SCAN+rVV10, optB88-vdW and RPBE. As the precursor lands, a ligand already lets go of much of its hold on the metal, so its binding includes that, and its first barriers aren't those of the whole molecule. Whether a search finds such a form is partly chance, and can make similar precursors' binding differ by over 2 eV. The precursor's carbon has no sink in the model's main runs, so any that stays shuts the face, and limits the growth by assumption. A lack of deposition by the precursor alone, or a window's upper end, is therefore no sign that it's stable. In the other limit, if its carbon can also become graphite with no barrier, which may be too easy, the precursor alone first goes on depositing at 75 °C in rev-vdW-DF2. Only bare C atoms and chains become graphite, so any other fragments can jam the face, and delay that by over 100 K.", "rev-vdW-DF2": 323.0, "r²SCAN+rVV10": 323.0, "optB88-vdW": 323.0, "RPBE": 323.0}, {"member": "β-Mo₂N(001)", "note": "Perhaps lower in rev-vdW-DF2, r²SCAN+rVV10, optB88-vdW and RPBE. On a nitride the model has only some of the states through which a real cycle may run, and the metal has to lose its halogens and organic ligands before it joins the film. That can decide the outcome, so a lack of growth may be false. As the precursor lands, a ligand already lets go of much of its hold on the metal, so its binding includes that, and its first barriers aren't those of the whole molecule. Whether a search finds such a form is partly chance, and can make similar precursors' binding differ by over 2 eV. The precursor's carbon has no sink in the model's main runs, so any that stays shuts the face, and limits the growth by assumption. A lack of deposition by the precursor alone, or a window's upper end, is therefore no sign that it's stable. In the other limit, if its carbon can also become graphite with no barrier, which may be too easy, the precursor alone first goes on depositing at 300 °C in rev-vdW-DF2. Only bare C atoms and chains become graphite, so any other fragments can jam the face, and delay that by over 100 K.", "rev-vdW-DF2": 323.0, "r²SCAN+rVV10": 323.0, "optB88-vdW": 323.0, "RPBE": 323.0}], "agreement": {"margin": 25.0, "all methods but RPBE": {"on_each_member's_sign": {"agree": 2, "disagree": 0}, "on_each_pair's_order": {"agree": 0, "disagree": 0, "too_close_to_tell": 1}}, "all methods": {"on_each_member's_sign": {"agree": 2, "disagree": 0}, "on_each_pair's_order": {"agree": 0, "disagree": 0, "too_close_to_tell": 1}}, "r²SCAN+rVV10 against rev-vdW-DF2": {"on_each_member's_sign": {"agree": 2, "disagree": 0}, "on_each_pair's_order": {"agree": 0, "disagree": 0, "too_close_to_tell": 1}, "mean_difference": 0.0, "mean_absolute_difference_as_percent_of_the_mean_size": 0.0, "mean_absolute_difference_in_changes_between_members_as_percent_of_their_mean_size": null}, "optB88-vdW against rev-vdW-DF2": {"on_each_member's_sign": {"agree": 2, "disagree": 0}, "on_each_pair's_order": {"agree": 0, "disagree": 0, "too_close_to_tell": 1}, "mean_difference": 0.0, "mean_absolute_difference_as_percent_of_the_mean_size": 0.0, "mean_absolute_difference_in_changes_between_members_as_percent_of_their_mean_size": null}, "RPBE against rev-vdW-DF2": {"on_each_member's_sign": {"agree": 2, "disagree": 0}, "on_each_pair's_order": {"agree": 0, "disagree": 0, "too_close_to_tell": 1}, "mean_difference": 0.0, "mean_absolute_difference_as_percent_of_the_mean_size": 0.0, "mean_absolute_difference_in_changes_between_members_as_percent_of_their_mean_size": null}}}, {"quantity": "the lowest temperature at which the precursor by itself goes on depositing if its carbon can also become graphite with no barrier, in K", "methods_and_checks": ["Our own mean-field simulations of thermal ALD on one face of the film, every 25 °C from 50 to 650 °C, with rate constants from plane-wave DFT: rev-vdW-DF2's structures and vibrations, and each functional's single points. Doses are 10 Pa of the precursor for 2 s and 100 Pa of each co-reactant for 10 s. optB88-vdW is close kin to rev-vdW-DF2, and RPBE has no dispersion, which can give a molecule a false barrier to landing. The model has only the film's own surface and buries free carbon only where a quantity says so, so it can miss the decomposition that ends a real window. It assumes that by-products never return, so that an uphill cycle can run, that a dose of Si or B limits itself, and that just one layer of a compound film can react in a cycle, and mixes freely. It also assumes that H and a co-reactant's own species don't crowd the precursor's, though in DFT's layers they do. Many windows rest on that, so a note gives rev-vdW-DF2's value with shared crowding where it differs. Each cycle has its own list of steps, whose choice can change a carbon-bearing precursor's growth hundreds of times, and decide whether there is any. A full layer can jam, since a step's products need their whole size in it, which can give a false lack of growth. Growth can be very sensitive to those sizes: making one residue 7% smaller cut one cycle's a hundredfold, and giving fragments that differ only in H their own sizes, in place of one, moved some onsets by over 200 K, in several functionals alike. Growth counts as the film's where it's near its composition, the precursor doesn't go on depositing with its residues, and no one foreign solid stays favoured, with over one atom a nm² of its foreign elements on the face, through all the doses (in unlimited growth, the precursor's) of the last cycle, or of most of the last ones where they swing. One usually is after some dose, so a real film may be impure. Growth doesn't count as self-limited where a longer dose of the precursor, or of a co-reactant with Al or Zn, was found to raise the deposit steeply, to several layers. All four functionals put every checked deposition from a halide, a carbonyl or RuO4 too far uphill, by about half of its enthalpy's mean size, so a lack of growth, or etching, may be false even where they agree. This model missed our pass mark against published processes (70% of each outcome right, and temperatures within 50 K, better than guessing their median and 75% in order). So did an earlier version, whose cases guided its changes. It ran at its own doses, on flat faces, and is fitted to no case, but wasn't built blind to any. Growth counted, self-limited or not, at any temperature that the paper tried, unless one foreign solid stayed favoured. The figures are rev-vdW-DF2's. Its new cases are too few for a pass. Of 6 processes that grew the metal, it grew it in 3, but all of those are just old cases with one more dose. In 6 that grew an oxide or a nitride, it grew no metal, but nothing else either. For 7 precursors, its temperatures of decomposition were a mean 219 K from the published ones (42% of the absolute temperature; +162 K with its sign), or 120 K (23%; +40 K) if their carbon can become graphite, against 85 K for guessing their median. Many of the published ones are only upper bounds, and one is disputed. On the old cases, which are no test of the changes, it grew the metal in 19 of the 24 that did (RPBE in 4, and rev-vdW-DF2 in 2 if every adsorbate crowds every other), and wrongly in 3 of the 11 that didn't. It was off by 78 K (16%; +58 K) in 18 lowest reported temperatures of growth, against 47 K for guessing, and by 267 K (50%; +255 K) in 8 of decomposition, or 126 K (24%; +37 K) with graphite, against 86 K. Temperatures outside 50 to 650 °C count as those ends, and without graphite 9 of the 15 precursors didn't decompose below 650 °C. Most of the processes that grew the metal burn the ligands of Ru, Rh or Ir, and none confirms the model's growth from a chloride, or of a silicide or an aluminide. The model also missed our pass mark on published processes for Co, Cu, Ni, Pt, W and four nitrides, with no silicide or aluminide among them. They were listed beforehand, but the model was then changed after runs on closely related cycles, and a few weren't calculated. In rev-vdW-DF2 it grew the metal in 13 of 15 that did (7 if every adsorbate crowds every other, and 4 in RPBE), though two of those were only a Cu precursor's own decomposition. The count stayed at 13 until more of nitrogen's steps were added, which made it 14, but that came after these results had been seen, so the gain is no test. It grew the metal in just 2 of 12 more that had been set aside as poorer tests. It grew a conducting nitride in 2 of 10 that did, and only from 450 °C. Of 28 that gave an oxide, another nitride or nothing, it wrongly grew the conductor in 11 (4 with that crowding), and nothing in 14. With O₂ or O₃ as the only co-reactant, all 12 processes of Co, Cu, Ni and W really gave oxides, but it gave the metal in 7. It was off by a mean 122 K (23% of the absolute temperature; +89 K with its sign) in 11 lowest reported temperatures of growth, most of all on the nitrides, against 79 K for guessing their median. In 11 temperatures of decomposition, many only bounds and none on Cu or Ni, it was off by 264 K (51%; +264 K), or 135 K (26%; +84 K) with graphite, against 66 K. Those figures count as 650 °C the 2 that didn't grow below that, and the 7 that didn't decompose (1 with graphite)."], "members": [{"member": "Mo(110)", "note": "With shared crowding, 473 K. As the precursor lands, a ligand already lets go of much of its hold on the metal, so its binding includes that, and its first barriers aren't those of the whole molecule. Whether a search finds such a form is partly chance, and can make similar precursors' binding differ by over 2 eV. The precursor's carbon has no sink in the model's main runs, so any that stays shuts the face, and limits the growth by assumption. A lack of deposition by the precursor alone, or a window's upper end, is therefore no sign that it's stable. In the other limit, if its carbon can also become graphite with no barrier, which may be too easy, the precursor alone first goes on depositing at 75 °C in rev-vdW-DF2. Only bare C atoms and chains become graphite, so any other fragments can jam the face, and delay that by over 100 K.", "rev-vdW-DF2": 348.0, "r²SCAN+rVV10": 373.0, "optB88-vdW": 448.0, "RPBE": 373.0}, {"member": "β-Mo₂N(001)", "note": "On a nitride the model has only some of the states through which a real cycle may run, and the metal has to lose its halogens and organic ligands before it joins the film. That can decide the outcome, so a lack of growth may be false. As the precursor lands, a ligand already lets go of much of its hold on the metal, so its binding includes that, and its first barriers aren't those of the whole molecule. Whether a search finds such a form is partly chance, and can make similar precursors' binding differ by over 2 eV. The precursor's carbon has no sink in the model's main runs, so any that stays shuts the face, and limits the growth by assumption. A lack of deposition by the precursor alone, or a window's upper end, is therefore no sign that it's stable. In the other limit, if its carbon can also become graphite with no barrier, which may be too easy, the precursor alone first goes on depositing at 300 °C in rev-vdW-DF2. Only bare C atoms and chains become graphite, so any other fragments can jam the face, and delay that by over 100 K.", "rev-vdW-DF2": 573.0, "r²SCAN+rVV10": 573.0, "optB88-vdW": 573.0, "RPBE": 548.0}], "agreement": {"margin": 25.0, "all methods but RPBE": {"on_each_member's_sign": {"agree": 2, "disagree": 0}, "on_each_pair's_order": {"agree": 1, "disagree": 0}}, "all methods": {"on_each_member's_sign": {"agree": 2, "disagree": 0}, "on_each_pair's_order": {"agree": 1, "disagree": 0}}, "r²SCAN+rVV10 against rev-vdW-DF2": {"on_each_member's_sign": {"agree": 2, "disagree": 0}, "on_each_pair's_order": {"agree": 1, "disagree": 0}, "mean_difference": 12.5, "mean_absolute_difference_as_percent_of_the_mean_size": 2.7, "mean_absolute_difference_in_changes_between_members_as_percent_of_their_mean_size": 11.1}, "optB88-vdW against rev-vdW-DF2": {"on_each_member's_sign": {"agree": 2, "disagree": 0}, "on_each_pair's_order": {"agree": 1, "disagree": 0}, "mean_difference": 50.0, "mean_absolute_difference_as_percent_of_the_mean_size": 10.9, "mean_absolute_difference_in_changes_between_members_as_percent_of_their_mean_size": 44.4}, "RPBE against rev-vdW-DF2": {"on_each_member's_sign": {"agree": 2, "disagree": 0}, "on_each_pair's_order": {"agree": 1, "disagree": 0}, "mean_difference": 0.0, "mean_absolute_difference_as_percent_of_the_mean_size": 5.4, "mean_absolute_difference_in_changes_between_members_as_percent_of_their_mean_size": 22.2}}}, {"quantity": "the width of the film's window of self-limited growth up to 400 °C, in K (25 for each temperature in it)", "methods_and_checks": ["Our own mean-field simulations of thermal ALD on one face of the film, every 25 °C from 50 to 650 °C, with rate constants from plane-wave DFT: rev-vdW-DF2's structures and vibrations, and each functional's single points. Doses are 10 Pa of the precursor for 2 s and 100 Pa of each co-reactant for 10 s. optB88-vdW is close kin to rev-vdW-DF2, and RPBE has no dispersion, which can give a molecule a false barrier to landing. The model has only the film's own surface and buries free carbon only where a quantity says so, so it can miss the decomposition that ends a real window. It assumes that by-products never return, so that an uphill cycle can run, that a dose of Si or B limits itself, and that just one layer of a compound film can react in a cycle, and mixes freely. It also assumes that H and a co-reactant's own species don't crowd the precursor's, though in DFT's layers they do. Many windows rest on that, so a note gives rev-vdW-DF2's value with shared crowding where it differs. Each cycle has its own list of steps, whose choice can change a carbon-bearing precursor's growth hundreds of times, and decide whether there is any. A full layer can jam, since a step's products need their whole size in it, which can give a false lack of growth. Growth can be very sensitive to those sizes: making one residue 7% smaller cut one cycle's a hundredfold, and giving fragments that differ only in H their own sizes, in place of one, moved some onsets by over 200 K, in several functionals alike. Growth counts as the film's where it's near its composition, the precursor doesn't go on depositing with its residues, and no one foreign solid stays favoured, with over one atom a nm² of its foreign elements on the face, through all the doses (in unlimited growth, the precursor's) of the last cycle, or of most of the last ones where they swing. One usually is after some dose, so a real film may be impure. Growth doesn't count as self-limited where a longer dose of the precursor, or of a co-reactant with Al or Zn, was found to raise the deposit steeply, to several layers. All four functionals put every checked deposition from a halide, a carbonyl or RuO4 too far uphill, by about half of its enthalpy's mean size, so a lack of growth, or etching, may be false even where they agree. This model missed our pass mark against published processes (70% of each outcome right, and temperatures within 50 K, better than guessing their median and 75% in order). So did an earlier version, whose cases guided its changes. It ran at its own doses, on flat faces, and is fitted to no case, but wasn't built blind to any. Growth counted, self-limited or not, at any temperature that the paper tried, unless one foreign solid stayed favoured. The figures are rev-vdW-DF2's. Its new cases are too few for a pass. Of 6 processes that grew the metal, it grew it in 3, but all of those are just old cases with one more dose. In 6 that grew an oxide or a nitride, it grew no metal, but nothing else either. For 7 precursors, its temperatures of decomposition were a mean 219 K from the published ones (42% of the absolute temperature; +162 K with its sign), or 120 K (23%; +40 K) if their carbon can become graphite, against 85 K for guessing their median. Many of the published ones are only upper bounds, and one is disputed. On the old cases, which are no test of the changes, it grew the metal in 19 of the 24 that did (RPBE in 4, and rev-vdW-DF2 in 2 if every adsorbate crowds every other), and wrongly in 3 of the 11 that didn't. It was off by 78 K (16%; +58 K) in 18 lowest reported temperatures of growth, against 47 K for guessing, and by 267 K (50%; +255 K) in 8 of decomposition, or 126 K (24%; +37 K) with graphite, against 86 K. Temperatures outside 50 to 650 °C count as those ends, and without graphite 9 of the 15 precursors didn't decompose below 650 °C. Most of the processes that grew the metal burn the ligands of Ru, Rh or Ir, and none confirms the model's growth from a chloride, or of a silicide or an aluminide. The model also missed our pass mark on published processes for Co, Cu, Ni, Pt, W and four nitrides, with no silicide or aluminide among them. They were listed beforehand, but the model was then changed after runs on closely related cycles, and a few weren't calculated. In rev-vdW-DF2 it grew the metal in 13 of 15 that did (7 if every adsorbate crowds every other, and 4 in RPBE), though two of those were only a Cu precursor's own decomposition. The count stayed at 13 until more of nitrogen's steps were added, which made it 14, but that came after these results had been seen, so the gain is no test. It grew the metal in just 2 of 12 more that had been set aside as poorer tests. It grew a conducting nitride in 2 of 10 that did, and only from 450 °C. Of 28 that gave an oxide, another nitride or nothing, it wrongly grew the conductor in 11 (4 with that crowding), and nothing in 14. With O₂ or O₃ as the only co-reactant, all 12 processes of Co, Cu, Ni and W really gave oxides, but it gave the metal in 7. It was off by a mean 122 K (23% of the absolute temperature; +89 K with its sign) in 11 lowest reported temperatures of growth, most of all on the nitrides, against 79 K for guessing their median. In 11 temperatures of decomposition, many only bounds and none on Cu or Ni, it was off by 264 K (51%; +264 K), or 135 K (26%; +84 K) with graphite, against 66 K. Those figures count as 650 °C the 2 that didn't grow below that, and the 7 that didn't decompose (1 with graphite)."], "members": [{"member": "Mo(110)", "note": "As the precursor lands, a ligand already lets go of much of its hold on the metal, so its binding includes that, and its first barriers aren't those of the whole molecule. Whether a search finds such a form is partly chance, and can make similar precursors' binding differ by over 2 eV. The precursor's carbon has no sink in the model's main runs, so any that stays shuts the face, and limits the growth by assumption. A lack of deposition by the precursor alone, or a window's upper end, is therefore no sign that it's stable. In the other limit, if its carbon can also become graphite with no barrier, which may be too easy, the precursor alone first goes on depositing at 75 °C in rev-vdW-DF2. Only bare C atoms and chains become graphite, so any other fragments can jam the face, and delay that by over 100 K.", "rev-vdW-DF2": 0.0, "r²SCAN+rVV10": 0.0, "optB88-vdW": 0.0, "RPBE": 0.0}, {"member": "β-Mo₂N(001)", "note": "On a nitride the model has only some of the states through which a real cycle may run, and the metal has to lose its halogens and organic ligands before it joins the film. That can decide the outcome, so a lack of growth may be false. In rev-vdW-DF2 a deposit of another composition grows at 375 to 625 °C, which doesn't count as the film. At 375 °C the solids gain 1.0 N for each Mo. As the precursor lands, a ligand already lets go of much of its hold on the metal, so its binding includes that, and its first barriers aren't those of the whole molecule. Whether a search finds such a form is partly chance, and can make similar precursors' binding differ by over 2 eV. The precursor's carbon has no sink in the model's main runs, so any that stays shuts the face, and limits the growth by assumption. A lack of deposition by the precursor alone, or a window's upper end, is therefore no sign that it's stable. In the other limit, if its carbon can also become graphite with no barrier, which may be too easy, the precursor alone first goes on depositing at 300 °C in rev-vdW-DF2. Only bare C atoms and chains become graphite, so any other fragments can jam the face, and delay that by over 100 K. Near or below the simulated amounts of N*, DFT's layers rebuild the face or react, so their saturation is unsure, and a real face may go on reacting.", "rev-vdW-DF2": 0.0, "r²SCAN+rVV10": 0.0, "optB88-vdW": 0.0, "RPBE": 0.0}], "agreement": {"margin": 25.0, "all methods but RPBE": {"on_each_member's_sign": {"agree": 0, "disagree": 0, "too_close_to_tell": 2}, "on_each_pair's_order": {"agree": 0, "disagree": 0, "too_close_to_tell": 1}}, "all methods": {"on_each_member's_sign": {"agree": 0, "disagree": 0, "too_close_to_tell": 2}, "on_each_pair's_order": {"agree": 0, "disagree": 0, "too_close_to_tell": 1}}, "r²SCAN+rVV10 against rev-vdW-DF2": {"on_each_member's_sign": {"agree": 0, "disagree": 0, "too_close_to_tell": 2}, "on_each_pair's_order": {"agree": 0, "disagree": 0, "too_close_to_tell": 1}, "mean_difference": 0.0, "mean_absolute_difference_as_percent_of_the_mean_size": null, "mean_absolute_difference_in_changes_between_members_as_percent_of_their_mean_size": null}, "optB88-vdW against rev-vdW-DF2": {"on_each_member's_sign": {"agree": 0, "disagree": 0, "too_close_to_tell": 2}, "on_each_pair's_order": {"agree": 0, "disagree": 0, "too_close_to_tell": 1}, "mean_difference": 0.0, "mean_absolute_difference_as_percent_of_the_mean_size": null, "mean_absolute_difference_in_changes_between_members_as_percent_of_their_mean_size": null}, "RPBE against rev-vdW-DF2": {"on_each_member's_sign": {"agree": 0, "disagree": 0, "too_close_to_tell": 2}, "on_each_pair's_order": {"agree": 0, "disagree": 0, "too_close_to_tell": 1}, "mean_difference": 0.0, "mean_absolute_difference_as_percent_of_the_mean_size": null, "mean_absolute_difference_in_changes_between_members_as_percent_of_their_mean_size": null}}}]}